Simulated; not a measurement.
{"formula": "CaPt5Sn2", "space_group": "Immm", "property": "orbital make-up of the electronic states", "method": {"name": "r²SCAN, with Löwdin's projections of the states", "program": "our DFT code", "known_error": "In our tests on 61 crystals, our DFT code and VASP agreed within 0.05 eV on a centre and 1 point on a share nine times in ten, but another choice of orbitals often changes a share by 10 to 60% of itself, and typically moves a centre by 0.1 eV, or by 0.3 for an early metal's d and 0.7 for a metal's p."}, "notes": ["Our DFT code projects the states on free atoms' orbitals, made orthogonal by Löwdin's method, and our own script averages over energy, so counts and shares are approximate.", "A shell's centre is the mean energy of the middle 80% of its filled states, over all its element's atoms, and its marks are the means around their 10% and 90% points. Its count includes its share of the bonds, so a formally empty shell has one too.", "Energies are from the Fermi level, and states are counted down to −12 eV, or −17 for Sn 5s and Sn 5p. A shell may have gaps between its marks, so its centre is a mean and needn't be a level. Weight in a distant band can pull a mark far out, and the centre too.", "Densities of states are of both spins, and are converged to about 5%, except beside narrow peaks and in dips. Those at the Fermi level are averaged over about 0.1 eV, so beside a steep edge they take in its tail.", "The rest of the states lies in shells that aren't named, such as most elements' outer s, or in no orbital, as between the atoms. Most metals' empty p shells aren't projected on, so their neighbours' counts and shares take in part of that weight.", "The empty d shell of Ca is projected on for the shares, and not for the counts.", "The d shell of Ca is wide enough to take in part of the neighbours' states, so its weight at the Fermi level can be too high.", "These states are calculated without spin–orbit coupling, which would split Pt 5d and Sn 5p."], "values": {"filled_shells": {"Pt 5d": {"electrons_per_atom": 9.1, "centre_eV": -3.36, "lower_mark_eV": -5.5, "upper_mark_eV": -1.4}, "Sn 5s": {"electrons_per_atom": 1.5, "centre_eV": -8.28, "lower_mark_eV": -10.3, "upper_mark_eV": -2.0}, "Sn 5p": {"electrons_per_atom": 2.8, "centre_eV": -4.27, "lower_mark_eV": -6.7, "upper_mark_eV": -0.9}}, "states_at_the_fermi_level_per_eV_per_atom": 0.35, "mean_states_per_eV_per_atom_in_ranges_from_the_fermi_level": {"−1.5 to 0 eV": 0.57, "−0.3 to 0 eV": 0.33, "0 to 0.3 eV": 0.53, "0 to 1.5 eV": 0.42}, "shares_at_the_fermi_level_percent": {"Pt 5d": 49, "Sn 5p": 23, "Ca 3d": 9, "Sn 5s": 4, "the rest": 14}, "states_at_the_fermi_level_per_eV_per_atom_of_its_element": {"Ca 3d": 0.26, "Pt 5d": 0.28, "Sn 5s": 0.053, "Sn 5p": 0.33}}, "structure": {"cell": {"a": 3.919, "b": 7.394, "c": 10.657}, "sites": [["Ca", "2a", 0, 0, 0], ["Pt", "2d", 0.5, 0, 0.5], ["Pt", "8l", 0, 0.1964, 0.3688], ["Sn", "4j", 0.5, 0, 0.2493]], "relaxed_in": "r²SCAN", "starting_structure": "a guess, made by putting other elements into a known structure and scaling its cell"}, "ground_state": {"method": "r²SCAN", "program": "our DFT code", "energy_above_hull_meV_per_atom": 161, "magnetic_order": "none"}, "notes_on_the_results": {"notes": ["Within 1.5 eV of the Fermi level the density of states, per eV and atom and averaged over about 0.1 eV, is highest (0.93) at −1.20 eV. Within 1.5 eV of the Fermi level it is lowest (0.31) at −0.10 eV."]}, "run_times": {"this_property": ["Our DFT code, r²SCAN single point with density of states, 2 runs (8 atoms, 10×10×10 k-mesh, 19×19×19 k-mesh for the density of states): 56 s each on 16 vCPUs (AMD EPYC).", "Of these, the runs added for the analysis of the shells (methods run: r²SCAN) used 15 vCPU-minutes.", "Of these, the runs added for the analysis of the Fermi level (methods run: r²SCAN) used 15 vCPU-minutes.", "A calculation may also rest on runs that weren't added for it."]}}